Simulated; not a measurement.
{"series": "Adsorption of the hydrides of Ge, As, Se and Br on hydroxylated rutile SnO₂(110), with 4.7 terminal OH and 4.7 bridging OH per nm²", "what_changes": "the element", "about": "These values are gathered from the members' own records, and the series may have further members that aren't given here. A pair of members is compared in the methods that have both. The methods disagree on it if two put it in opposite orders, each by more than any stated margin, and it's otherwise too close to tell if one is within that margin. Signs are counted likewise. A percentage is null where the mean size is within the margin. Agreement between methods doesn't show that they're right.", "quantities": [{"quantity": "adsorption energy, in eV", "methods_and_checks": ["Plane-wave PAW DFT, with one adsorbate in a periodic slab's cell. A learned potential proposed the poses, r²SCAN+rVV10 relaxed the best, and the other functionals took its lowest structure, which they relaxed again on metals and left as it was elsewhere, so another form may be lower in them. Each value is for the lowest structure found in which the adsorbate stays whole, counted from the clean slab and the free adsorbate, and is negative for binding. A member that reacted in every start, or in effect in its lowest structure, is missing. Reactions weren't searched for and no barrier was calculated, so a member with no remark on a lower product may be only metastable too. Members can also differ in their cell, as each one's coverage shows, and unlike surfaces in their slab's thickness and in how fully they're ended."], "members": [{"member": "GeH4", "note": "0.8 per nm²; no bond to the surface; its class is unchecked against measurements", "r²SCAN+rVV10": -0.24, "rev-vdW-DF2": -0.2, "RPBE-D3": -0.23, "HSE06-D3": -0.31, "ωB97M-V": -0.27}, {"member": "AsH3", "note": "0.8 per nm²; no bond to the surface; its class is unchecked against measurements; its own record has a doubt", "r²SCAN+rVV10": -0.26, "rev-vdW-DF2": -0.23, "RPBE-D3": -0.25, "HSE06-D3": -0.35, "ωB97M-V": -0.28}, {"member": "HBr", "note": "0.8 per nm²; hydrogen-bonded; the search also met a lower product of a reaction, at -0.92 eV in r²SCAN+rVV10; its class is unchecked against measurements", "r²SCAN+rVV10": -0.31, "rev-vdW-DF2": -0.29, "RPBE-D3": -0.29, "HSE06-D3": -0.35, "ωB97M-V": -0.25}], "agreement": {"margin": 0.05, "all methods": {"on_each_member's_sign": {"agree": 3, "disagree": 0}, "on_each_pair's_order": {"agree": 0, "disagree": 0, "too_close_to_tell": 3}}, "rev-vdW-DF2 against r²SCAN+rVV10": {"on_each_member's_sign": {"agree": 3, "disagree": 0}, "on_each_pair's_order": {"agree": 1, "disagree": 0, "too_close_to_tell": 2}, "mean_difference": 0.03, "mean_absolute_difference_as_percent_of_the_mean_size": 11.1, "mean_absolute_difference_in_changes_between_members_as_percent_of_their_mean_size": null}, "RPBE-D3 against r²SCAN+rVV10": {"on_each_member's_sign": {"agree": 3, "disagree": 0}, "on_each_pair's_order": {"agree": 1, "disagree": 0, "too_close_to_tell": 2}, "mean_difference": 0.0133, "mean_absolute_difference_as_percent_of_the_mean_size": 4.9, "mean_absolute_difference_in_changes_between_members_as_percent_of_their_mean_size": null}, "HSE06-D3 against r²SCAN+rVV10": {"on_each_member's_sign": {"agree": 3, "disagree": 0}, "on_each_pair's_order": {"agree": 0, "disagree": 0, "too_close_to_tell": 3}, "mean_difference": -0.0667, "mean_absolute_difference_as_percent_of_the_mean_size": 24.7, "mean_absolute_difference_in_changes_between_members_as_percent_of_their_mean_size": null}, "ωB97M-V against r²SCAN+rVV10": {"on_each_member's_sign": {"agree": 3, "disagree": 0}, "on_each_pair's_order": {"agree": 0, "disagree": 0, "too_close_to_tell": 3}, "mean_difference": 0.00333, "mean_absolute_difference_as_percent_of_the_mean_size": 13.6, "mean_absolute_difference_in_changes_between_members_as_percent_of_their_mean_size": null}}}]}